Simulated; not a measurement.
{"formula": "Mo13Mn3", "space_group": "Amm2", "property": "plasma frequency and Fermi velocity", "method": {"name": "r²SCAN", "program": "The DFT code and BoltzTraP2 26.3.1", "known_error": "In our tests on 28 metals, its plasma frequencies missed the measured ones by 13% in the median and were mostly too high, most of all in the magnets Fe and FeSn, at 1.7 and 2.6 times the measured."}, "notes": ["BoltzTraP2 interpolated the bands from 14383 irreducible k-points. The sums over the Fermi surface are at 300 K, without spin–orbit coupling. The plasma frequency is Drude's, unscreened. All electrons are taken to have one mean free path λ, which isn't calculated. Correlations that make electrons heavier are left out.", "These are the figures of the magnetic order that is given, and can change much with that order.", "The remaining notes are on the crystal's structure and ground state.", "r²SCAN can give a metal moments that are too large, or that the real one lacks, and can choose the wrong order."], "values": {"plasma_frequency_eV": 3.33, "rms_fermi_velocity_1e5_m_per_s": 3.13, "resistivity_times_mean_free_path_1e-16_ohm_m2": 16.1, "lowest_plasma_frequency_eV": 3.16, "highest_plasma_frequency_eV": 3.46, "resistivity_times_mean_free_path_along_best_axis_1e-16_ohm_m2": 15.0, "resistivity_times_mean_free_path_along_worst_axis_1e-16_ohm_m2": 17.9, "spin_polarisation_of_current_percent": 2}, "structure": {"cell": {"a": 6.292, "b": 8.844, "c": 8.8}, "sites": [["Mo", "2a", 0, 0, 0], ["Mo", "2a", 0, 0, 0.4955], ["Mo", "2b", 0.5, 0, 0.4982], ["Mo", "4c", 0.2498, 0, 0.2489], ["Mo", "4d", 0, 0.2501, 0.2477], ["Mo", "4e", 0.5, 0.2468, 0.2476], ["Mo", "8f", 0.2491, 0.2485, 0.4989], ["Mn", "2b", 0.5, 0, -0.0059], ["Mn", "4c", 0.2477, 0, 0.7482]], "relaxed_in": "r²SCAN", "starting_structure": "a guess, made by putting other elements into a known structure and scaling its cell"}, "ground_state": {"method": "r²SCAN", "program": "dft", "energy_above_hull_meV_per_atom": 72, "magnetic_order": "ferrimagnetic"}, "notes_on_the_results": {"notes": ["The plasma frequency is 3.46 eV along b, 3.36 along a and 3.16 along c, with a root mean square of 3.33.", "The resistivity times λ is 15.0 × 10⁻¹⁶ Ω m² along b, 15.7 along a and 17.9 along c, with a harmonic mean of 16.1.", "The mean plasma frequency is 2.38 eV for the majority spin and 2.33 eV for the minority spin, which add in squares. In these sums the two spins have 0.37 and 0.29 states per eV and atom, with root-mean-square velocities of 2.99 and 3.31 × 10⁵ m/s. With one relaxation time, the current's spin polarisation is 2%, in favour of the majority spin."]}, "run_times": {"this_property": ["r²SCAN single point with band energies, 76 runs (16 atoms, 360 k-points, spin-polarised): from 64 s to 3.5 min (both of those: bands at 379 k-points) on 16 vCPUs, summing to 2.4 h.", "BoltzTraP2, band interpolation and Boltzmann transport, 5 runs (16 atoms): from 6 s (22 bands, 63 irreducible k-points) to 43 s (23 bands, 2,538 irreducible k-points) on 4 vCPUs (Intel Xeon), summing to 72 s.", "BoltzTraP2, band interpolation and Boltzmann transport, 2 runs (16 atoms, 23 bands): 2.7 min (6,945 irreducible k-points) and 15 min (14,383 irreducible k-points) on 32 vCPUs.", "Together these used 48 vCPU-hours."]}}